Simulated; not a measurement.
{"formula": "CsCmGeS4", "space_group": "P2_12_12_1", "property": "Bader charges", "method": {"name": "r²SCAN+rVV10, with Bader's analysis of the density", "program": "our DFT code", "known_error": "In our tests on over 100 crystals, our DFT code's and VASP's mean charges of an element differed by 0.01 e in the median, and by about 0.3 e at most, in perchlorates, where our DFT code's match a calculation with all the electrons."}, "notes": ["A Bader charge is not an oxidation state: in a salt it's usually smaller, and in an alloy it also counts how the atoms share the space.", "Our own script averages the atoms' charges, and gives any maximum of the density on a bond between two like atoms of a non-metal or metalloid to those atoms.", "The values leave out spin–orbit coupling.", "The remaining notes are on the crystal's structure and ground state.", "Nearly all the compounds of Cm from which the hull is built are copies of like elements' compounds, so a missing competing phase is likelier than usual.", "The gap in r²SCAN+rVV10 is typically 20 to 30% too narrow, by our tests.", "r²SCAN+rVV10 can choose the wrong magnetic order, or give one to a crystal that really has none."], "values": {"mean_charges_e": {"Cs": 0.84, "Cm": 1.89, "Ge": 1.4, "S": -1.03}, "mean_basin_volumes_Å3": {"Cs": 38.5, "Cm": 19.6, "Ge": 12.1, "S": 30.8}}, "structure": {"cell": {"a": 6.479, "b": 6.771, "c": 17.672}, "sites": [["Cs", "4a", 0.007, 0.0086, 0.0314], ["Cm", "4a", 0.2073, 0.0176, 0.773], ["Ge", "4a", 0.21, 0.5176, 0.1646], ["S", "4a", 0.0592, 0.0142, 0.4096], ["S", "4a", 0.061, 0.2441, 0.6447], ["S", "4a", 0.0995, 0.7528, 0.6525], ["S", "4a", 0.106, 0.5762, 0.2817]], "relaxed_in": "r²SCAN+rVV10", "starting_structure": "a guess, made by putting other elements into another crystal's structure, with its cell estimated from like compounds, by learned potentials and a fit to DFT's volumes"}, "ground_state": {"method": "r²SCAN+rVV10", "program": "our DFT code", "energy_above_hull_meV_per_atom": 0, "magnetic_order": "antiferromagnetic"}, "run_times": {"this_property": ["Our DFT code, r²SCAN+rVV10 single point with Bader charges (28 atoms, 60 k-points, spin-polarised): 2.9 min on 16 vCPUs (Intel Xeon)."]}}